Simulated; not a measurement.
{"property": "segregation of a dopant, solute or vacancy to a planar fault", "host": "W", "host_structure": "bcc", "fault": "top of the slip by 1/2[1 -1 1] on (1 1 0)", "guest": "Mg on a site of W", "series": ["Guests on sites of W at the top of the slip by 1/2[1 -1 1] on (1 1 0) in bcc W"], "definition": "A segregation energy is that of the cell with the guest at a site, less that with it at the reference, 10.2 Å from the fault's middle. A negative one means that the fault binds the guest. The crystal has slipped by 0.50 of the vector, where its energy is highest, so a negative one lowers the barrier to slip.", "method": "r²SCAN, with plane waves and PAW, in a fixed periodic cell of 120 sites, in which the faults lie 23 Å apart and the guest 9.0 Å from its images. The learned potential PET-MAD, which knows no charge, relaxed 15 starts, with the guest or its neighbours pushed off each site. r²SCAN relaxed every atom, from each ideal site, keeping each start's symmetry, with each atomic plane's centre held sideways. The plane waves faded out smoothly about a cutoff of 330 eV, with Gaussian smearing of 0.2 eV, and energies are taken to zero width. It was relaxed on 4×3×1 k-points, and its energy is on 7×6×2 (generalised). The DFT code's search for lower electronic states ran on each final structure, on the coarser mesh, and included magnetic ones. PBEsol and RPBE repeated the main sites as single points on r²SCAN's structures, at 330 and 330 eV. The structures were scaled by 0.995 for PBEsol and 1.009 for RPBE, which brings the pure host to that functional's own volume. There is no spin–orbit coupling, and no vibration or temperature. Neighbours are listed out to 3.35 Å, or to 1.22 times the nearest one's distance if that is more.", "known_errors": "These segregation energies haven't been checked against measurements. Wider or longer cells, or denser k-meshes, moved the energies of ten substitutional solutes in nonmagnetic elemental metals by 0.005 eV (5%) on average, and at most by 0.02. Larger cells weren't tried in compounds. A search with three times the starts and no symmetry changed one of 13 cases drawn at random, none of them an interstitial, by over 0.01 eV. That was Ni in TiN, by 0.06, which can leave its site in several directions. A metal's expansion is an estimate, corrected by the finer mesh's stress and a guessed stiffness, and can differ by 0.05 Å from its relaxed structure's.", "doubts": ["Some of these results are doubtful; see the notes after them."], "segregation_energy_on_the_site_nearest_the_fault's_middle_eV": {"r2SCAN": -0.542, "PBEsol": -0.429, "RPBE": -0.444}, "agreement": "The methods agree on the sign. They span 0.113, or 24% of their mean size.", "sites": [{"height_ang": -1.22, "segregation_energy_eV": {"r2SCAN": -0.542, "PBEsol": -0.429, "RPBE": -0.444}, "r2SCAN": {"without_the_guest": {"neighbours_ang": "6 W at 2.744, 2 W at 2.796, 4 W at 3.169", "bader_charge_e": 0.0}, "neighbours_ang": "2 W at 2.767, 2 W at 2.776, 2 W at 2.797, 2 W at 2.825, 2 W at 3.130, 1 W at 3.144, 1 W at 3.149", "move_off_the_site_ang": 0.01, "bader_charge_e": 1.57, "segregation_on_the_coarser_mesh_eV": -0.584}}, {"height_ang": -3.46, "segregation_energy_eV": {"r2SCAN": 0.027, "PBEsol": 0.083, "RPBE": 0.058}, "r2SCAN": {"without_the_guest": {"neighbours_ang": "2 W at 2.738, 6 W at 2.744, 2 W at 3.164, 4 W at 3.169", "bader_charge_e": 0.0}, "neighbours_ang": "2 W at 2.779, 2 W at 2.784, 2 W at 2.787, 2 W at 2.796, 1 W at 3.122, 1 W at 3.127, 2 W at 3.133, 1 W at 3.144, 1 W at 3.149", "move_off_the_site_ang": 0.0, "bader_charge_e": 1.59, "segregation_on_the_coarser_mesh_eV": 0.032}}, {"height_ang": -5.69, "segregation_energy_eV": {"r2SCAN": 0.061}, "r2SCAN": {"without_the_guest": {"neighbours_ang": "2 W at 2.738, 6 W at 2.744, 4 W at 3.166, 2 W at 3.169", "bader_charge_e": 0.0}, "neighbours_ang": "4 W at 2.781, 4 W at 2.785, 2 W at 3.131, 2 W at 3.137, 2 W at 3.146", "move_off_the_site_ang": 0.0, "bader_charge_e": 1.59, "segregation_on_the_coarser_mesh_eV": 0.068}}, {"height_ang": -7.93, "segregation_energy_eV": {"r2SCAN": 0.031}, "r2SCAN": {"without_the_guest": {"neighbours_ang": "8 W at 2.745, 6 W at 3.169", "bader_charge_e": 0.0}, "neighbours_ang": "2 W at 2.781, 6 W at 2.786, 3 W at 3.136, 2 W at 3.141, 1 W at 3.147", "move_off_the_site_ang": 0.0, "bader_charge_e": 1.59, "segregation_on_the_coarser_mesh_eV": 0.046}}, {"height_ang": -10.18, "role": "the reference", "stands_at_eV": 0.0, "r2SCAN": {"without_the_guest": {"neighbours_ang": "8 W at 2.744, 6 W at 3.169", "bader_charge_e": 0.0}, "neighbours_ang": "4 W at 2.783, 4 W at 2.787, 2 W at 3.135, 3 W at 3.141, 1 W at 3.147", "move_off_the_site_ang": 0.0, "bader_charge_e": 1.59}}], "change_in_the_fault's_energy_for_each_percent_of_those_sites_mJ_per_m2": {"about": "It's an estimate for dilute guests spread at random, with no segregation. One part sums the energies on the 6 atomic planes of W nearest the fault, and is uncertain by about 4.2, from the reference alone. The other is from the clean fault's energies in the DFT code under biaxial strains of ±2%, as each per cent changes the lattice by +0.007%, taken as alike along all axes.", "r2SCAN": -20.3, "its_parts": {"from_the_sites": -20.5, "from_the_lattice": 0.1}}, "relaxation_volume_at_the_reference_from_the_cell's_pressure_r2SCAN_ang3": 0.4, "clean_fault_r2SCAN": {"energy_mJ_per_m2": 1942, "expansion_along_the_normal_ang": 0.18, "volume_for_each_site_ang3": 16.04}, "perfect_crystal_r2SCAN": {"space_group": "Im-3m (229)", "unstrained_cell_to_which_the_indices_refer": {"a_ang": 3.169, "b_ang": 3.169, "c_ang": 3.169, "alpha": 90.0, "beta": 90.0, "gamma": 90.0}, "bulk_modulus_at_fixed_shape_and_sites_GPa": 319}, "structures_r2SCAN": {"about": "The atoms are those nearest the guest, in Å from it, with z along the fault's normal.", "cell_ang": [[7.318, -5.175, 0.0], [1.83, 10.35, 0.0], [0.457, -1.294, 22.59]], "at_a_height_of_-1.22_ang": ["Mg 0.000 0.000 0.000", "W 0.921 1.310 -2.255", "W -0.926 -1.313 -2.254", "W 2.773 -0.004 0.052", "W -2.777 -0.002 0.051", "W 1.388 -0.015 2.426", "W -1.397 0.011 2.425", "W -0.940 2.663 -0.006", "W 0.934 -2.669 -0.006", "W 1.806 -1.278 -2.213", "W -1.812 1.274 -2.213", "W 1.804 2.574 -0.005", "W -1.811 -2.576 -0.005", "W 0.468 2.590 2.438", "W -0.475 -2.594 2.439", "W 2.282 -2.566 2.420", "W -2.285 2.565 2.425", "W -0.002 -0.001 -4.478", "W 3.660 1.290 -2.237", "W 3.657 -2.587 -0.021", "W -3.665 -1.295 -2.238", "W -0.010 3.887 -2.241", "W 0.005 -3.891 -2.240", "W 3.206 2.584 2.428", "W -3.210 -2.590 2.430", "W 4.129 0.003 2.465", "W 0.455 -1.293 4.676", "W -0.460 1.289 4.677"], "at_the_reference": ["Mg 0.000 0.000 0.000", "W -0.932 2.620 0.000", "W 0.928 1.310 -2.273", "W 2.784 -0.007 -0.001", "W 0.929 1.309 2.274", "W 0.929 -2.626 0.000", "W -0.931 -1.317 -2.272", "W -2.787 0.000 0.000", "W -0.931 -1.315 2.275", "W -1.810 1.277 -2.217", "W 1.809 -1.283 -2.217", "W -1.813 1.278 2.222", "W 1.810 -1.284 2.222", "W 1.815 2.564 -0.001", "W -1.816 -2.570 -0.001", "W 3.658 -2.590 0.000", "W -0.004 3.884 -2.239", "W 3.665 1.289 -2.240", "W -0.004 3.884 2.243", "W 3.665 1.289 2.243", "W -0.001 -0.002 4.488", "W -0.001 -0.003 -4.488", "W -3.668 -1.294 -2.239", "W 0.002 -3.889 -2.239", "W 0.002 -3.889 2.243", "W -3.667 -1.294 2.243"]}, "notes_on_the_results": {"doubts": ["The two farthest sites differ by 0.031 eV, or 6% of the largest energy near the fault, so the reference is that uncertain."]}, "run_times": ["r²SCAN relaxation of the perfect crystal, in the DFT code (1 atoms): 11 s on 8 vCPUs (AMD EPYC).", "r²SCAN single points of the perfect crystal, in the DFT code (10 atoms): 65 s on 8 vCPUs (AMD EPYC).", "r²SCAN relaxations and single points along a slip, in the DFT code (10 atoms): 634 s on 16 vCPUs (AMD EPYC).", "a search of a guest's sites and forms on the learned potential PET-MAD (120 atoms): 34 s on 16 vCPUs (Intel Xeon).", "r²SCAN runs of the wide cell without a guest, in the DFT code, 2 runs (120 atoms): 346 to 864 s each on 16 vCPUs (AMD EPYC, Intel Xeon).", "r²SCAN relaxation and single point of a guest at one site, in the DFT code, 5 runs (120 atoms): 1,115 to 4,039 s each on 16 vCPUs (AMD EPYC, Intel Xeon, Intel Xeon 6975P-C).", "PBEsol search for the perfect crystal's volume, in the DFT code (1 atoms): 5 s on 8 vCPUs (AMD EPYC).", "PBEsol single points on r²SCAN's structures, in the DFT code, 3 runs (120 atoms): 565 to 1,315 s each on 16 vCPUs (AMD EPYC, AMD EPYC 9755).", "RPBE search for the perfect crystal's volume, in the DFT code (1 atoms): 5 s on 8 vCPUs (AMD EPYC).", "RPBE single points on r²SCAN's structures, in the DFT code, 3 runs (120 atoms): 450 to 1,426 s each on 16 vCPUs (AMD EPYC)."]}